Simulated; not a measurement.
{"series": "Clusters of 5 atoms on bare β-Mo₂N(001)", "what_changes": "the metal", "about": "These values are gathered from the members' own records, and the series may have further members that aren't given here. A pair of members is compared in the methods that have both. The methods disagree on it if two put it in opposite orders, each by more than any stated margin, and it's otherwise too close to tell if one is within that margin. Signs are counted likewise. A percentage is null where the mean size is within the margin. Agreement between methods doesn't show that they're right.", "quantities": [{"quantity": "heaped less flat, for the whole cluster (positive if flat is lower), in eV", "methods_and_checks": ["Slab DFT in our DFT code, on the lowest flat and heaped clusters that a search with learned potentials and DFT found. Each semilocal method relaxed those, and any hybrid's or VASP's values are single points. A positive binding is a gain. One that breaks or much stretches a bond of the slab counts as reacted, and is used only where no other was found, or where most clusters react. A cluster is heaped if an atom sits on top of others, or stands over 1.2 Å above one and clearly further from the slab, so an upright one counts. Any other is called flat, and can be tilted, puckered or even three-dimensional. Either may be a saddle. This method missed our own marks against measurements. In r²SCAN+rVV10, dimers' binding on metals had a median error of 47% (0.09 eV; always guessing the measured median gives 34%), too strong in 6 of 14, with the right sign in 10 of 11 changes over 0.1 eV. Lone atoms' binding, nearly all on metals, had a median error of 26% (0.53 eV; always guessing the measured median gives 15%), too strong in 21 of 26, with the right sign in 48 of 62 changes over 0.1 eV. Whether the flat cluster of six is the lower gave the observed wetting in 50 of 59 pairs, and wrongly said 'wets' in 9 and 'does not wet' in 0, while guessing that metals alone are wetted gets 50. No nitride, silica or passivated face was among these. The search can miss a form's lowest cluster, and the slab, its mesh or a sheet's cell can be too small. A search of twice the effort from another seed, on 25 random pairs whose surface mostly stays intact, ended over 0.1 eV lower for 8 of 129 structures and as much higher for 1 (by at most 1.2 eV, or 11% of that one's binding against free atoms). It found 6 forms that the first hadn't, and missed 3. With a denser mesh (and a metal one layer thicker) or a wider sheet, the binding per atom of 12 clusters of four against free atoms moved by at most 0.09 eV (2%). Heaped less flat moved by at most 0.11 eV (10% of its mean size), but for one case whose new search missed the lowest heap, by 2.0 eV."], "members": [{"member": "Ag", "note": "Its own record lists doubts.", "PBEsol": 1.8, "r²SCAN+rVV10": 1.69, "RPBE": 1.48}, {"member": "Al", "note": "Its own record lists doubts.", "PBEsol": 1.1, "r²SCAN+rVV10": 1.0, "RPBE": 0.53}, {"member": "Co", "note": "A reacted structure lies 0.5 eV lower in PBEsol. Its own record lists doubts.", "PBEsol": 0.1, "r²SCAN+rVV10": 0.26, "RPBE": -0.21}, {"member": "Cu", "note": "Its own record lists doubts.", "PBEsol": 1.24, "r²SCAN+rVV10": 1.09}, {"member": "In", "note": "Its own record lists doubts.", "PBEsol": 0.58, "r²SCAN+rVV10": 0.6, "RPBE": 0.22}, {"member": "Ir", "note": "A reacted structure lies 1.6 eV lower in PBEsol. Its own record lists doubts.", "PBEsol": 0.35, "r²SCAN+rVV10": 0.33, "RPBE": 0.11}, {"member": "Mg", "note": "Its own record lists doubts.", "PBEsol": 1.17, "r²SCAN+rVV10": 1.15, "RPBE": 0.75}, {"member": "Mn", "note": "A reacted structure lies 0.4 eV lower in PBEsol. Its own record lists doubts.", "PBEsol": 0.47, "r²SCAN+rVV10": 0.68, "RPBE": 0.45}, {"member": "Mo", "note": "Its own record lists doubts.", "PBEsol": 0.06, "r²SCAN+rVV10": 0.06, "RPBE": -0.17}, {"member": "Nb", "note": "Its own record lists doubts.", "PBEsol": -0.12, "r²SCAN+rVV10": -0.18, "RPBE": -0.33}, {"member": "Ni", "note": "Its flat form's atoms differ in height by 1.2 Å, so that form isn't a level layer. Its own record lists doubts.", "PBEsol": 0.69, "r²SCAN+rVV10": 0.62, "RPBE": 0.44}, {"member": "Pd", "note": "Its own record lists doubts.", "PBEsol": 2.0, "r²SCAN+rVV10": 2.08, "RPBE": 1.95}, {"member": "Pt", "note": "Its own record lists doubts.", "PBEsol": 1.27}, {"member": "Re", "note": "A reacted structure lies 2.0 eV lower in PBEsol. Its own record lists doubts.", "PBEsol": -1.04, "r²SCAN+rVV10": -1.06, "RPBE": -1.2}, {"member": "Rh", "note": "Its own record lists doubts.", "PBEsol": 0.95, "r²SCAN+rVV10": 0.94, "RPBE": 0.83}, {"member": "Ru", "note": "Its own record lists doubts.", "PBEsol": 0.12, "r²SCAN+rVV10": 0.1, "RPBE": -0.07}, {"member": "Sn", "note": "Its own record lists doubts.", "PBEsol": 0.92, "r²SCAN+rVV10": 0.9, "RPBE": 0.73}, {"member": "Ta", "note": "Its own record lists doubts.", "PBEsol": -0.08, "r²SCAN+rVV10": -0.13, "RPBE": -0.32}, {"member": "Ti", "note": "A reacted structure lies 1.7 eV lower in PBEsol. In r²SCAN+rVV10 and RPBE its lone adatom is another, from a wider search. Its own record lists doubts.", "PBEsol": 0.68, "r²SCAN+rVV10": 0.68, "RPBE": 0.52}, {"member": "W", "note": "A reacted structure lies 0.6 eV lower in PBEsol. Its own record lists doubts.", "PBEsol": -0.1, "r²SCAN+rVV10": -0.19, "RPBE": -0.41}, {"member": "Zn", "note": "Its own record lists doubts.", "PBEsol": 1.62, "r²SCAN+rVV10": 1.43, "RPBE": 1.15}], "agreement": {"margin": 0.05, "r²SCAN+rVV10 against PBEsol": {"on_each_member's_sign": {"agree": 20, "disagree": 0}, "on_each_pair's_order": {"agree": 177, "disagree": 3, "too_close_to_tell": 10}, "mean_difference": -0.023, "mean_absolute_difference_as_percent_of_the_mean_size": 9.2, "mean_absolute_difference_in_changes_between_members_as_percent_of_their_mean_size": 11.8}, "RPBE against PBEsol": {"on_each_member's_sign": {"agree": 16, "disagree": 3}, "on_each_pair's_order": {"agree": 157, "disagree": 4, "too_close_to_tell": 10}, "mean_difference": -0.254, "mean_absolute_difference_as_percent_of_the_mean_size": 34.6, "mean_absolute_difference_in_changes_between_members_as_percent_of_their_mean_size": 18.0}}}, {"quantity": "binding per atom, against lone adatoms, in eV", "methods_and_checks": ["Slab DFT in our DFT code, on the lowest flat and heaped clusters that a search with learned potentials and DFT found. Each semilocal method relaxed those, and any hybrid's or VASP's values are single points. A positive binding is a gain. One that breaks or much stretches a bond of the slab counts as reacted, and is used only where no other was found, or where most clusters react. A cluster is heaped if an atom sits on top of others, or stands over 1.2 Å above one and clearly further from the slab, so an upright one counts. Any other is called flat, and can be tilted, puckered or even three-dimensional. Either may be a saddle. This method missed our own marks against measurements. In r²SCAN+rVV10, dimers' binding on metals had a median error of 47% (0.09 eV; always guessing the measured median gives 34%), too strong in 6 of 14, with the right sign in 10 of 11 changes over 0.1 eV. Lone atoms' binding, nearly all on metals, had a median error of 26% (0.53 eV; always guessing the measured median gives 15%), too strong in 21 of 26, with the right sign in 48 of 62 changes over 0.1 eV. Whether the flat cluster of six is the lower gave the observed wetting in 50 of 59 pairs, and wrongly said 'wets' in 9 and 'does not wet' in 0, while guessing that metals alone are wetted gets 50. No nitride, silica or passivated face was among these. The search can miss a form's lowest cluster, and the slab, its mesh or a sheet's cell can be too small. A search of twice the effort from another seed, on 25 random pairs whose surface mostly stays intact, ended over 0.1 eV lower for 8 of 129 structures and as much higher for 1 (by at most 1.2 eV, or 11% of that one's binding against free atoms). It found 6 forms that the first hadn't, and missed 3. With a denser mesh (and a metal one layer thicker) or a wider sheet, the binding per atom of 12 clusters of four against free atoms moved by at most 0.09 eV (2%). Heaped less flat moved by at most 0.11 eV (10% of its mean size), but for one case whose new search missed the lowest heap, by 2.0 eV."], "members": [{"member": "Ag", "note": "Its own record lists doubts.", "PBEsol": 0.13, "r²SCAN+rVV10": 0.2, "RPBE": 0.08}, {"member": "Al", "note": "Its own record lists doubts.", "PBEsol": 0.2, "r²SCAN+rVV10": 0.24, "RPBE": 0.22}, {"member": "Au", "note": "Its own record lists doubts.", "PBEsol": 0.02, "r²SCAN+rVV10": 0.06, "RPBE": -0.06}, {"member": "Bi", "note": "Its own record lists doubts.", "PBEsol": -0.37, "r²SCAN+rVV10": -0.41, "RPBE": -0.38}, {"member": "Co", "note": "A reacted structure lies 0.5 eV lower in PBEsol. Its own record lists doubts.", "PBEsol": 0.2, "r²SCAN+rVV10": 0.28, "RPBE": 0.3}, {"member": "Cu", "note": "Its own record lists doubts.", "PBEsol": 0.12, "r²SCAN+rVV10": 0.19, "RPBE": 0.14}, {"member": "In", "note": "Its own record lists doubts.", "PBEsol": 0.1, "r²SCAN+rVV10": 0.15, "RPBE": 0.11}, {"member": "Ir", "note": "A reacted structure lies 1.6 eV lower in PBEsol. Its own record lists doubts.", "PBEsol": 0.21, "r²SCAN+rVV10": 0.21, "RPBE": 0.01}, {"member": "Mg", "note": "Its own record lists doubts.", "PBEsol": 0.31, "r²SCAN+rVV10": 0.38, "RPBE": 0.36}, {"member": "Mn", "note": "A reacted structure lies 0.4 eV lower in PBEsol. Its own record lists doubts.", "PBEsol": 0.38, "r²SCAN+rVV10": 0.44, "RPBE": 0.41}, {"member": "Mo", "note": "Its own record lists doubts.", "PBEsol": 0.83, "r²SCAN+rVV10": 0.94, "RPBE": 0.97}, {"member": "Nb", "note": "Its own record lists doubts.", "PBEsol": 0.73, "r²SCAN+rVV10": 0.84, "RPBE": 0.85}, {"member": "Ni", "note": "Its flat form's atoms differ in height by 1.2 Å, so that form isn't a level layer. Its own record lists doubts.", "PBEsol": 0.09, "r²SCAN+rVV10": 0.18, "RPBE": 0.11}, {"member": "Pd", "note": "Its own record lists doubts.", "PBEsol": 0.04, "r²SCAN+rVV10": 0.08, "RPBE": -0.04}, {"member": "Pt", "note": "Its own record lists doubts.", "PBEsol": -0.01, "r²SCAN+rVV10": 0.03, "RPBE": -0.11}, {"member": "Re", "note": "A reacted structure lies 2.0 eV lower in PBEsol. Its own record lists doubts.", "PBEsol": 1.15, "r²SCAN+rVV10": 1.2, "RPBE": 1.2}, {"member": "Rh", "note": "Its own record lists doubts.", "PBEsol": 0.09, "r²SCAN+rVV10": 0.09, "RPBE": -0.03}, {"member": "Ru", "note": "Its own record lists doubts.", "PBEsol": 0.42, "r²SCAN+rVV10": 0.37, "RPBE": 0.3}, {"member": "Sn", "note": "Its own record lists doubts.", "PBEsol": -0.11, "r²SCAN+rVV10": -0.13, "RPBE": -0.08}, {"member": "Ta", "note": "Its own record lists doubts.", "PBEsol": 0.73, "r²SCAN+rVV10": 0.87, "RPBE": 0.86}, {"member": "Ti", "note": "A reacted structure lies 1.7 eV lower in PBEsol. In r²SCAN+rVV10 and RPBE its lone adatom is another, from a wider search. Its own record lists doubts.", "PBEsol": 0.53, "r²SCAN+rVV10": 0.53, "RPBE": 0.59}, {"member": "W", "note": "A reacted structure lies 0.6 eV lower in PBEsol. Its own record lists doubts.", "PBEsol": 0.9, "r²SCAN+rVV10": 1.07, "RPBE": 1.08}, {"member": "Zn", "note": "Its own record lists doubts.", "PBEsol": 0.12, "r²SCAN+rVV10": 0.17, "RPBE": 0.14}], "agreement": {"margin": 0.04, "r²SCAN+rVV10 against PBEsol": {"on_each_member's_sign": {"agree": 20, "disagree": 0, "too_close_to_tell": 3}, "on_each_pair's_order": {"agree": 223, "disagree": 0, "too_close_to_tell": 30}, "mean_difference": 0.0509, "mean_absolute_difference_as_percent_of_the_mean_size": 17.8, "mean_absolute_difference_in_changes_between_members_as_percent_of_their_mean_size": 15.2}, "RPBE against PBEsol": {"on_each_member's_sign": {"agree": 18, "disagree": 0, "too_close_to_tell": 5}, "on_each_pair's_order": {"agree": 218, "disagree": 6, "too_close_to_tell": 29}, "mean_difference": 0.00957, "mean_absolute_difference_as_percent_of_the_mean_size": 22.3, "mean_absolute_difference_in_changes_between_members_as_percent_of_their_mean_size": 26.8}}}, {"quantity": "energy per atom over the bulk metal, in eV", "methods_and_checks": ["Slab DFT in our DFT code, on the lowest flat and heaped clusters that a search with learned potentials and DFT found. Each semilocal method relaxed those, and any hybrid's or VASP's values are single points. A positive binding is a gain. One that breaks or much stretches a bond of the slab counts as reacted, and is used only where no other was found, or where most clusters react. A cluster is heaped if an atom sits on top of others, or stands over 1.2 Å above one and clearly further from the slab, so an upright one counts. Any other is called flat, and can be tilted, puckered or even three-dimensional. Either may be a saddle. This method missed our own marks against measurements. In r²SCAN+rVV10, dimers' binding on metals had a median error of 47% (0.09 eV; always guessing the measured median gives 34%), too strong in 6 of 14, with the right sign in 10 of 11 changes over 0.1 eV. Lone atoms' binding, nearly all on metals, had a median error of 26% (0.53 eV; always guessing the measured median gives 15%), too strong in 21 of 26, with the right sign in 48 of 62 changes over 0.1 eV. Whether the flat cluster of six is the lower gave the observed wetting in 50 of 59 pairs, and wrongly said 'wets' in 9 and 'does not wet' in 0, while guessing that metals alone are wetted gets 50. No nitride, silica or passivated face was among these. The search can miss a form's lowest cluster, and the slab, its mesh or a sheet's cell can be too small. A search of twice the effort from another seed, on 25 random pairs whose surface mostly stays intact, ended over 0.1 eV lower for 8 of 129 structures and as much higher for 1 (by at most 1.2 eV, or 11% of that one's binding against free atoms). It found 6 forms that the first hadn't, and missed 3. With a denser mesh (and a metal one layer thicker) or a wider sheet, the binding per atom of 12 clusters of four against free atoms moved by at most 0.09 eV (2%). Heaped less flat moved by at most 0.11 eV (10% of its mean size), but for one case whose new search missed the lowest heap, by 2.0 eV."], "members": [{"member": "Ag", "note": "Its own record lists doubts.", "PBEsol": 0.06, "r²SCAN+rVV10": 0.14, "RPBE": -0.03}, {"member": "Al", "note": "Its own record lists doubts.", "PBEsol": -0.55, "r²SCAN+rVV10": -0.57, "RPBE": -0.29}, {"member": "Au", "note": "Its own record lists doubts.", "PBEsol": -0.26, "r²SCAN+rVV10": -0.22, "RPBE": -0.39}, {"member": "Co", "note": "A reacted structure lies 0.5 eV lower in PBEsol. Its own record lists doubts.", "PBEsol": 0.91, "r²SCAN+rVV10": 0.85, "RPBE": 0.87}, {"member": "Cu", "note": "Its own record lists doubts.", "PBEsol": 0.33, "r²SCAN+rVV10": 0.41, "RPBE": 0.27}, {"member": "Ir", "note": "A reacted structure lies 1.6 eV lower in PBEsol. Its own record lists doubts.", "PBEsol": 0.95, "r²SCAN+rVV10": 0.95, "RPBE": 0.86}, {"member": "Mg", "note": "Its own record lists doubts.", "PBEsol": -0.44, "r²SCAN+rVV10": -0.43, "RPBE": -0.18}, {"member": "Mo", "note": "Its own record lists doubts.", "PBEsol": 1.42, "r²SCAN+rVV10": 1.45, "RPBE": 1.4}, {"member": "Nb", "note": "Its own record lists doubts.", "PBEsol": 0.88, "r²SCAN+rVV10": 0.83, "RPBE": 0.94}, {"member": "Ni", "note": "Its flat form's atoms differ in height by 1.2 Å, so that form isn't a level layer. Its own record lists doubts.", "PBEsol": 0.51, "r²SCAN+rVV10": 0.62, "RPBE": 0.5}, {"member": "Pd", "note": "Its own record lists doubts.", "PBEsol": -0.06, "r²SCAN+rVV10": -0.03, "RPBE": -0.2}, {"member": "Pt", "note": "Its own record lists doubts.", "PBEsol": 0.0, "r²SCAN+rVV10": -0.05, "RPBE": -0.19}, {"member": "Re", "note": "A reacted structure lies 2.0 eV lower in PBEsol. Its own record lists doubts.", "PBEsol": 1.61, "r²SCAN+rVV10": 1.64, "RPBE": 1.56}, {"member": "Rh", "note": "Its own record lists doubts.", "PBEsol": 0.58, "r²SCAN+rVV10": 0.56, "RPBE": 0.42}, {"member": "Ru", "note": "Its own record lists doubts.", "PBEsol": 1.29, "r²SCAN+rVV10": 1.25, "RPBE": 1.17}, {"member": "Ta", "note": "Its own record lists doubts.", "PBEsol": 1.14, "r²SCAN+rVV10": 1.15, "RPBE": 1.22}, {"member": "Ti", "note": "A reacted structure lies 1.7 eV lower in PBEsol. In r²SCAN+rVV10 and RPBE its lone adatom is another, from a wider search. Its own record lists doubts.", "PBEsol": 0.15, "r²SCAN+rVV10": 0.11, "RPBE": 0.34}, {"member": "W", "note": "A reacted structure lies 0.6 eV lower in PBEsol. Its own record lists doubts.", "PBEsol": 1.87, "r²SCAN+rVV10": 1.96, "RPBE": 1.87}, {"member": "Zn", "note": "Its own record lists doubts.", "PBEsol": -0.32, "r²SCAN+rVV10": -0.28, "RPBE": -0.23}], "agreement": {"margin": 0.04, "r²SCAN+rVV10 against PBEsol": {"on_each_member's_sign": {"agree": 17, "disagree": 0, "too_close_to_tell": 2}, "on_each_pair's_order": {"agree": 166, "disagree": 1, "too_close_to_tell": 4}, "mean_difference": 0.0142, "mean_absolute_difference_as_percent_of_the_mean_size": 6.2, "mean_absolute_difference_in_changes_between_members_as_percent_of_their_mean_size": 7.0}, "RPBE against PBEsol": {"on_each_member's_sign": {"agree": 17, "disagree": 0, "too_close_to_tell": 2}, "on_each_pair's_order": {"agree": 156, "disagree": 8, "too_close_to_tell": 7}, "mean_difference": -0.00842, "mean_absolute_difference_as_percent_of_the_mean_size": 15.3, "mean_absolute_difference_in_changes_between_members_as_percent_of_their_mean_size": 17.7}}}]}